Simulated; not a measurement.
{"series": "Local modes of C_i–O_i in 4H-SiC, by charge", "what_changes": "the charge", "about": "These values are gathered from the members' own records, and the series may have further members that aren't given here. A pair of members is compared in the methods that have both. The methods disagree on it if two put it in opposite orders, each by more than any stated margin, and it's otherwise too close to tell if one is within that margin. Signs are counted likewise. A percentage is null where the mean size is within the margin. Agreement between methods doesn't show that they're right.", "quantities": [{"quantity": "the harmonic wavenumber of the highest local vibrational mode of the defect's light atoms and their neighbours, in cm⁻¹", "methods_and_checks": ["Plane-wave PAW DFT in VASP, by finite displacements, in cells of 64 to 224 sites. Each method relaxes the defect itself, on one fixed lattice. A mode counts as local only outside the host's phonon bands, so a defect with none may still vibrate faster than one whose mode lies in a gap between them. Another method's value is for the mode that is highest in r²SCAN, though it may not be that method's own highest. It's r²SCAN's value times their ratio, which may be from a smaller cell or fewer k-points. A small v is a vacancy. For modes of heavier atoms, r²SCAN passed a check against 45 measured lines in semiconductors, with none in an oxide. It found no mode for one. Its harmonic values of the rest were 2.0% off on average and 9% at worst, and its changes between defects in one host were 8% off, with the right sign in 269 of the 270 that were over 3%. HSE06 was about 2% off, and PBEsol and RPBE 3 to 4% too low."], "members": [{"member": "-2", "note": "In r²SCAN it lies 40% above the host's phonon bands. The light atom with the largest share is C (51%), which is nearest to O at 1.43 Å and C at 1.47 Å.", "r²SCAN": 1339.0, "HSE06": 1354.0, "PBEsol": 1317.0, "RPBE": 1316.0}, {"member": "-1", "note": "In r²SCAN it lies 46% above the host's phonon bands. The light atom with the largest share is C (33%), which is nearest to C at 1.41 Å and O at 1.43 Å.", "r²SCAN": 1400.0, "HSE06": 1417.0, "PBEsol": 1384.0, "RPBE": 1380.0}, {"member": "0", "note": "In r²SCAN it lies 31% above the host's phonon bands. The light atom with the largest share is C (69%), which is nearest to C at 1.52 Å and C at 1.53 Å.", "r²SCAN": 1254.0, "HSE06": 1274.0, "PBEsol": 1244.0, "RPBE": 1235.0}, {"member": "+1", "note": "In r²SCAN it lies 50% above the host's phonon bands. The light atom with the largest share is C (70%), which is nearest to C at 1.43 Å and C at 1.48 Å.", "r²SCAN": 1436.0, "HSE06": 1452.0, "PBEsol": 1426.0, "RPBE": 1418.0}, {"member": "+2", "note": "In r²SCAN it lies 58% above the host's phonon bands. The light atom with the largest share is C (67%), which is nearest to C at 1.39 Å and C at 1.43 Å.", "r²SCAN": 1514.0, "HSE06": 1534.0, "PBEsol": 1503.0, "RPBE": 1494.0}], "agreement": {"margin": 10.0, "all methods": {"on_each_member's_sign": {"agree": 5, "disagree": 0}, "on_each_pair's_order": {"agree": 10, "disagree": 0}}, "HSE06 against r²SCAN": {"on_each_member's_sign": {"agree": 5, "disagree": 0}, "on_each_pair's_order": {"agree": 10, "disagree": 0}, "mean_difference": 17.6, "mean_absolute_difference_as_percent_of_the_mean_size": 1.3, "mean_absolute_difference_in_changes_between_members_as_percent_of_their_mean_size": 2.3}, "PBEsol against r²SCAN": {"on_each_member's_sign": {"agree": 5, "disagree": 0}, "on_each_pair's_order": {"agree": 10, "disagree": 0}, "mean_difference": -13.8, "mean_absolute_difference_as_percent_of_the_mean_size": 1.0, "mean_absolute_difference_in_changes_between_members_as_percent_of_their_mean_size": 4.9}, "RPBE against r²SCAN": {"on_each_member's_sign": {"agree": 5, "disagree": 0}, "on_each_pair's_order": {"agree": 10, "disagree": 0}, "mean_difference": -20.0, "mean_absolute_difference_as_percent_of_the_mean_size": 1.4, "mean_absolute_difference_in_changes_between_members_as_percent_of_their_mean_size": 1.8}}}]}